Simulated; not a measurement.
{"series": "Adsorption of compounds of W on Ge(100)-(2×1), with one H on each dimer atom", "what_changes": "the ligands", "about": "These values are gathered from the members' own records, and the series may have further members that aren't given here. A pair of members is compared in the methods that have both. The methods disagree on it if two put it in opposite orders, each by more than any stated margin, and it's otherwise too close to tell if one is within that margin. Signs are counted likewise. A percentage is null where the mean size is within the margin. Agreement between methods doesn't show that they're right.", "quantities": [{"quantity": "adsorption energy, in eV", "methods_and_checks": ["Plane-wave PAW DFT, with one adsorbate in a periodic slab's cell. A learned potential proposed the poses, r²SCAN+rVV10 relaxed the best, and the other functionals took its lowest structure, which they relaxed again on metals and left as it was elsewhere, so another form may be lower in them. Each value is for the lowest structure found in which the adsorbate stays whole, counted from the clean slab and the free adsorbate, and is negative for binding. A member that reacted in every start, or in effect in its lowest structure, is missing. Reactions weren't searched for and no barrier was calculated, so a member with no remark on a lower product may be only metastable too. Members can also differ in their cell, as each one's coverage shows, and unlike surfaces in their slab's thickness and in how fully they're ended."], "members": [{"member": "WCl5", "note": "0.8 per nm²; W bonded to the surface's H at 1.90 Å; its class is unchecked against measurements", "r²SCAN+rVV10": -0.9, "rev-vdW-DF2": -0.83, "RPBE-D3": -0.94, "HSE06-D3": -1.19, "ωB97M-V": -0.96}, {"member": "WF6", "note": "0.8 per nm²; no bond to the surface; its class is unchecked against measurements; its own record has a doubt", "r²SCAN+rVV10": -0.35, "rev-vdW-DF2": -0.3, "RPBE-D3": -0.39, "HSE06-D3": -0.41}, {"member": "W(CO)6", "note": "0.8 per nm²; no bond to the surface; its class is unchecked against measurements", "r²SCAN+rVV10": -0.46, "rev-vdW-DF2": -0.37, "RPBE-D3": -0.45, "HSE06-D3": -0.61, "ωB97M-V": -0.54}, {"member": "W(NtBu)2(NMe2)2", "note": "0.4 per nm²; no bond to the surface; its class is unchecked against measurements", "r²SCAN+rVV10": -0.73, "rev-vdW-DF2": -0.61, "RPBE-D3": -0.69, "HSE06-D3": -0.93, "ωB97M-V": -0.88}], "agreement": {"margin": 0.05, "all methods": {"on_each_member's_sign": {"agree": 4, "disagree": 0}, "on_each_pair's_order": {"agree": 6, "disagree": 0}}, "rev-vdW-DF2 against r²SCAN+rVV10": {"on_each_member's_sign": {"agree": 4, "disagree": 0}, "on_each_pair's_order": {"agree": 6, "disagree": 0}, "mean_difference": 0.0825, "mean_absolute_difference_as_percent_of_the_mean_size": 13.5, "mean_absolute_difference_in_changes_between_members_as_percent_of_their_mean_size": 12.0}, "RPBE-D3 against r²SCAN+rVV10": {"on_each_member's_sign": {"agree": 4, "disagree": 0}, "on_each_pair's_order": {"agree": 6, "disagree": 0}, "mean_difference": -0.0075, "mean_absolute_difference_as_percent_of_the_mean_size": 5.3, "mean_absolute_difference_in_changes_between_members_as_percent_of_their_mean_size": 15.1}, "HSE06-D3 against r²SCAN+rVV10": {"on_each_member's_sign": {"agree": 4, "disagree": 0}, "on_each_pair's_order": {"agree": 6, "disagree": 0}, "mean_difference": -0.175, "mean_absolute_difference_as_percent_of_the_mean_size": 28.7, "mean_absolute_difference_in_changes_between_members_as_percent_of_their_mean_size": 38.5}, "ωB97M-V against r²SCAN+rVV10": {"on_each_member's_sign": {"agree": 3, "disagree": 0}, "on_each_pair's_order": {"agree": 3, "disagree": 0}, "mean_difference": -0.0967, "mean_absolute_difference_as_percent_of_the_mean_size": 13.9, "mean_absolute_difference_in_changes_between_members_as_percent_of_their_mean_size": 20.5}}}]}